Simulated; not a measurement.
{"series": "Adsorption of compounds of Ga on amorphous HfO₂ with 6.7 OH per nm²", "what_changes": "the ligands", "about": "These values are gathered from the members' own records, and the series may have further members that aren't given here. A pair of members is compared in the methods that have both. The methods disagree on it if two put it in opposite orders, each by more than any stated margin, and it's otherwise too close to tell if one is within that margin. Signs are counted likewise. A percentage is null where the mean size is within the margin. Agreement between methods doesn't show that they're right.", "quantities": [{"quantity": "adsorption energy, in eV", "methods_and_checks": ["Plane-wave PAW DFT, with one adsorbate in a periodic slab's cell. A learned potential proposed the poses, r²SCAN+rVV10 relaxed the best, and the other functionals took its lowest structure, which they relaxed again on metals and left as it was elsewhere, so another form may be lower in them. Each value is for the lowest structure found in which the adsorbate stays whole, counted from the clean slab and the free adsorbate, and is negative for binding. A member that reacted in every start, or in effect in its lowest structure, is missing. Reactions weren't searched for and no barrier was calculated, so a member with no remark on a lower product may be only metastable too. Members can also differ in their cell, as each one's coverage shows, and unlike surfaces in their slab's thickness and in how fully they're ended."], "members": [{"member": "GaCl3", "note": "0.8 per nm²; Ga bonded to the surface's O at 1.84 Å, hydrogen-bonded, with 1 O–H bond of the slab opened, reaching below the outermost atoms; counted from the monomer, though its vapour can be largely dimers; its class is unchecked against measurements", "r²SCAN+rVV10": -2.39, "rev-vdW-DF2": -2.05, "RPBE-D3": -1.89, "HSE06-D3": -2.53, "ωB97M-V": -2.32}, {"member": "GaMe3", "note": "0.8 per nm²; Ga bonded to the surface's O at 2.05 Å; its class is unchecked against measurements", "r²SCAN+rVV10": -1.17, "rev-vdW-DF2": -0.88, "RPBE-D3": -0.88, "HSE06-D3": -1.23, "ωB97M-V": -1.12}, {"member": "GaEt3", "note": "0.8 per nm²; Ga bonded to the surface's O at 2.07 Å; its class is unchecked against measurements", "r²SCAN+rVV10": -1.46, "rev-vdW-DF2": -1.12, "RPBE-D3": -1.2, "HSE06-D3": -1.57, "ωB97M-V": -1.47}], "agreement": {"margin": 0.05, "all methods": {"on_each_member's_sign": {"agree": 3, "disagree": 0}, "on_each_pair's_order": {"agree": 3, "disagree": 0}}, "rev-vdW-DF2 against r²SCAN+rVV10": {"on_each_member's_sign": {"agree": 3, "disagree": 0}, "on_each_pair's_order": {"agree": 3, "disagree": 0}, "mean_difference": 0.323, "mean_absolute_difference_as_percent_of_the_mean_size": 19.3, "mean_absolute_difference_in_changes_between_members_as_percent_of_their_mean_size": 4.1}, "RPBE-D3 against r²SCAN+rVV10": {"on_each_member's_sign": {"agree": 3, "disagree": 0}, "on_each_pair's_order": {"agree": 3, "disagree": 0}, "mean_difference": 0.35, "mean_absolute_difference_as_percent_of_the_mean_size": 20.9, "mean_absolute_difference_in_changes_between_members_as_percent_of_their_mean_size": 19.7}, "HSE06-D3 against r²SCAN+rVV10": {"on_each_member's_sign": {"agree": 3, "disagree": 0}, "on_each_pair's_order": {"agree": 3, "disagree": 0}, "mean_difference": -0.103, "mean_absolute_difference_as_percent_of_the_mean_size": 6.2, "mean_absolute_difference_in_changes_between_members_as_percent_of_their_mean_size": 6.6}, "ωB97M-V against r²SCAN+rVV10": {"on_each_member's_sign": {"agree": 3, "disagree": 0}, "on_each_pair's_order": {"agree": 3, "disagree": 0}, "mean_difference": 0.0367, "mean_absolute_difference_as_percent_of_the_mean_size": 2.6, "mean_absolute_difference_in_changes_between_members_as_percent_of_their_mean_size": 6.6}}}]}